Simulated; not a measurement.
{"title": "Diffusion of Br through orthorhombic MoN, as an interstitial", "series": ["Br in conducting nitrides, between the sites", "Light impurities in orthorhombic MoN, between the sites"], "method": "Plane-wave PAW DFT in VASP 6.6.1, in a neutral periodic cell of the ideal crystal, of fixed size, with no spin–orbit coupling. The supercells have no spin, though PBEsol tested the guest's main structures for a moment. The learned potentials PET-OMat-S 1.0 and PET-MAD-S 1.6 proposed structures and shaped the optimiser's steps, and give none of the values. r²SCAN relaxed them with quicker settings: a coarse 2×2×2 k-mesh, a smearing of 0.2 eV, a cutoff of 400 eV, and softer PAW datasets, some with fewer semicore shells. Those also gave the guest's force constants, by central differences with the host held still. Its final energies are single points at 500 eV, with the recommended or harder datasets, on a 6×6×5 mesh in the coarse mesh's density (Harris's energy), extrapolated from a smearing of 0.1 eV to none. For those each structure was given any symmetry that it had within 0.1 Å, and stretched to those datasets' lattice, which was relaxed at 800 eV. r²SCAN+rVV10, PBEsol and RPBE gave single points at those structures on the coarse mesh, stretched to each one's own lattice (for r²SCAN+rVV10 only to first order, by the pressure), and take r²SCAN's correction for the mesh and its force constants. Each relaxed its own gases and elements.", "search": "Between them the potentials found 83 forms and tried 373 paths. r²SCAN's runs on those that could matter numbered 140 for single points, 12 for relaxations and 21 for searches for saddles. Each new saddle that converged was followed down to its ends. Twenty random cases were searched again, harder and from another seed but with the same potentials. They gave no path that was over 0.02 eV (1%) lower. The guest may push out a host atom that stays near, but the crystal has no other defect. In a real film, grain boundaries are often much faster than the lattice.", "definitions": "A migration barrier is the highest saddle of the lowest path found on which the guest can travel without end in those directions, over its lowest form. Directions are on the conventional cell's three axes. The diffusivity is a lone interstitial's, from harmonic transition-state theory for each hop found, summed over the crystal's network of them. It counts only the guest's own vibrations, and leaves out the host's, tunnelling, recrossing, expansion, melting and changes of phase. The theory fails where a barrier is under a few kT, and an error of 0.1 eV is 0.75 decades at 400 °C. The activation energy and D₀ are those of the tangent to ln D against 1/kT. The permeability is the interstitials' steady flux times a film's thickness, with 1 bar of each named gas on one side and no guest on the other. It assumes a dilute solution, surfaces in equilibrium with the gases, and that no compound of the guest forms, so under a reactive gas it's only a coefficient, to be scaled down to the guest's real activity. A relaxation volume is the defect's swelling of the crystal at a fixed shape: the rise in the cell's pressure times its volume, over the bulk modulus for an even scaling of the perfect crystal. A free crystal's can differ much where the crystal is anisotropic or its atoms shift under pressure, and a small one even in sign. The strain energy is roughly what the even swelling would release, and hasn't been taken off.", "known_errors": "We found no sound measurement for this sort of guest and host, so these values are unchecked. In tests, a still finer mesh moved barriers by up to 0.04 eV (3%) in eight cases, harder datasets at 600 eV by up to 0.01 eV (1%) in six, and a self-consistent density by as much in five. The fine mesh's own correction can be 0.2 eV (about 10%), so the path that the coarse one chose may not be quite the lowest. The cell's size wasn't tested. Relaxation volumes come from the coarse mesh, and were up to 12% off for five interstitials, and probably about 20% for copper's vacancy, though one doubtful test gave 50%. A hop that seemed to lie well under the highest had only one single point, which can miss its top.", "doubts": ["Some of these results are doubtful; see the notes after them."], "host": {"name": "orthorhombic MoN", "structure": "MnP type, a distortion of the NiAs stacking, as a model of the hexagonal δ phase, which is unstable at 0 K in r²SCAN", "space_group": "Pnma (62)", "r²SCAN lattice constants, Å": [5.625, 2.857, 5.024], "r²SCAN bulk modulus, under a uniform stretch with no relaxation, GPa": 370, "supercell": "96 sites, about 10 Å or more from their images", "formation energy, eV per atom": {"r²SCAN": -0.5, "r²SCAN+rVV10": -0.58, "PBEsol": -0.61, "RPBE": -0.23}, "r²SCAN mean Bader charges, e": {"Mo": 1.46, "N": -1.46}}, "traps": "In r²SCAN, the Mo vacancy binds this guest by 2.46 eV. That vacancy isn't a plain one: with the guest a host atom leaves its site. In r²SCAN, the N vacancy binds this guest by 4.06 eV. With vacancies in equilibrium, r²SCAN has at most about 10^-14 of the guests as interstitials at 400 °C. So a measured diffusivity would be that much lower, unless the guest moves faster with vacancies, which wasn't calculated. Such traps lower the effective diffusivity, but not the steady permeation by interstitials.", "values": {"migration barrier along [0 1 0], eV": {"static": {"r²SCAN": 4.8, "r²SCAN+rVV10": 4.87, "PBEsol": 4.95, "RPBE": 4.47}, "with zero-point energies": {"r²SCAN": 4.78, "r²SCAN+rVV10": 4.86, "PBEsol": 4.94, "RPBE": 4.45}}, "migration barrier in all three dimensions, eV": {"static": {"r²SCAN": 5.0, "r²SCAN+rVV10": 5.06, "PBEsol": 5.16, "RPBE": 4.62}, "with zero-point energies": {"r²SCAN": 4.98, "r²SCAN+rVV10": 5.05, "PBEsol": 5.15, "RPBE": 4.61}}, "agreement": "r²SCAN, r²SCAN+rVV10, PBEsol and RPBE put the lowest static barrier from 4.47 to 4.95 eV, a spread of 10% of r²SCAN's value.", "diffusivity in the fastest direction": {"direction, in r²SCAN at 400 °C": "along [0 1 0]", "log₁₀ D, with D in m²/s": {"100 °C": {"r²SCAN": -71.7, "r²SCAN+rVV10": -72.7, "PBEsol": -73.7, "RPBE": -67.1}, "400 °C": {"r²SCAN": -43.0, "r²SCAN+rVV10": -43.5, "PBEsol": -44.1, "RPBE": -40.3}, "800 °C": {"r²SCAN": -29.7, "r²SCAN+rVV10": -30.1, "PBEsol": -30.3, "RPBE": -27.9}}, "activation energy at 400 °C, eV": {"r²SCAN": 4.76, "r²SCAN+rVV10": 4.83, "PBEsol": 4.92, "RPBE": 4.44}, "log₁₀ D₀ at 400 °C, with D₀ in m²/s": {"r²SCAN": -7.4, "r²SCAN+rVV10": -7.3, "PBEsol": -7.2, "RPBE": -7.1}}, "diffusivity in the slowest direction": {"direction, in r²SCAN at 400 °C": "along [0 0 1]", "log₁₀ D, with D in m²/s": {"100 °C": {"r²SCAN": -73.9, "r²SCAN+rVV10": -74.8, "PBEsol": -76.0, "RPBE": -68.7}, "400 °C": {"r²SCAN": -44.0, "r²SCAN+rVV10": -44.4, "PBEsol": -45.0, "RPBE": -40.9}, "800 °C": {"r²SCAN": -30.2, "r²SCAN+rVV10": -30.4, "PBEsol": -30.6, "RPBE": -28.1}}, "activation energy at 400 °C, eV": {"r²SCAN": 4.97, "r²SCAN+rVV10": 5.03, "PBEsol": 5.15, "RPBE": 4.6}, "log₁₀ D₀ at 400 °C, with D₀ in m²/s": {"r²SCAN": -6.8, "r²SCAN+rVV10": -6.8, "PBEsol": -6.4, "RPBE": -6.5}}, "log₁₀ of the permeability in the fastest direction, in atoms m⁻¹ s⁻¹": {"under Br₂": {"100 °C": {"r²SCAN": -155.7, "r²SCAN+rVV10": -155.9, "PBEsol": -157.7, "RPBE": -152.2}, "400 °C": {"r²SCAN": -79.0, "r²SCAN+rVV10": -79.0, "PBEsol": -80.0, "RPBE": -76.9}, "800 °C": {"r²SCAN": -43.3, "r²SCAN+rVV10": -43.4, "PBEsol": -44.0, "RPBE": -42.0}}, "under HBr and H₂": {"100 °C": {"r²SCAN": -163.4, "r²SCAN+rVV10": -163.5, "PBEsol": -165.2, "RPBE": -159.1}, "400 °C": {"r²SCAN": -83.4, "r²SCAN+rVV10": -83.5, "PBEsol": -84.4, "RPBE": -80.9}, "800 °C": {"r²SCAN": -46.3, "r²SCAN+rVV10": -46.3, "PBEsol": -46.9, "RPBE": -44.6}}}}, "the lowest form, in r²SCAN": {"form": "The guest is on a site of N, 0.02 Å from its centre. Site with no atom of its own within 0.7 Å: N (3.4 Å from the guest). An atom of N (2.7 Å from the guest) lies off the sites, or shares one. An atom of N (3.9 Å from the guest) lies off the sites, or shares one.", "guest's nearest atoms' distances, Å": {"Mo": [2.41, 2.43, 2.43, 2.46, 2.47, 2.49], "N": [2.72, 2.85, 2.88, 2.91, 2.95, 2.95, 2.99, 3.11]}, "guest's Bader charge, e": -0.62, "guest's Bader volume, Å³": 15.2, "quanta of the guest's vibrations, meV": [33, 35, 35], "relaxation volume, Å³": 23.7, "strain energy of the fixed cell, eV": 0.67, "atoms around the guest (x y z from it, Å)": "Mo 1.41 -1.65 1.05; Mo 1.40 0.06 -1.98; Mo 1.45 1.63 1.08; Mo -1.59 -1.65 0.88; Mo -1.49 1.64 1.10; Mo -1.55 -0.21 -1.93; N -2.21 1.37 -0.80; N 0.02 2.85 0.00; N 0.02 -2.88 -0.02; N -0.14 -1.46 2.51; N -0.06 -1.47 -2.56; N -0.16 1.42 -2.59; N -0.04 1.46 2.61; N 2.64 1.43 -0.80; N 2.66 -1.46 -0.87; N 2.80 -0.03 1.72; N -2.82 0.00 1.70; N -2.98 -1.41 -0.80"}, "the highest saddle for travel along [0 1 0], in r²SCAN": {"on a hop in which": "an atom of Mo moves 1.46 Å", "form": "The guest lies 1.02 Å from the nearest site, which is one of N. Sites with no atom of their own within 0.7 Å: N (1.0 Å from the guest), Mo (1.3 Å from the guest). An atom of N (1.9 Å from the guest) lies off the sites, or shares one. An atom of Mo (2.3 Å from the guest) lies off the sites, or shares one.", "guest's nearest atoms' distances, Å": {"N": [1.86], "Mo": [2.27, 2.27, 2.34]}, "guest's Bader charge, e": -0.02, "guest's Bader volume, Å³": 13.7, "quanta of the guest's vibrations across the path, meV": [32, 38], "relaxation volume, Å³": 28.6, "strain energy of the fixed cell, eV": 0.97, "atoms around the guest (x y z from it, Å)": "N -1.83 -0.09 -0.29; Mo 0.65 1.71 -1.34; Mo 1.07 -0.78 1.84; Mo 0.62 -1.83 -1.32; N 2.12 1.47 0.40; N -0.88 1.36 2.21; N 2.21 -1.64 0.41; N 1.87 -0.10 -2.10; N -0.85 -1.56 2.25; Mo -2.36 -0.11 1.65; N -0.95 2.77 -0.31; N -0.95 -2.92 -0.31; Mo -2.37 1.51 -1.34; Mo 0.56 2.86 1.23; Mo -2.37 -1.68 -1.35; N -0.81 1.35 -2.84; N -0.86 -1.51 -2.84; Mo 0.50 -3.15 1.23"}, "the highest saddle for travel in all three dimensions, in r²SCAN": {"on a hop in which": "the guest moves 1.4 Å and an atom of N moves 1.07 Å", "form": "The guest lies 0.84 Å from the nearest site, which is one of Mo. Sites with no atom of their own within 0.7 Å: Mo (0.8 Å from the guest), N (1.5 Å from the guest). An atom of N (2.3 Å from the guest) lies off the sites, or shares one. An atom of Mo (2.3 Å from the guest) lies off the sites, or shares one.", "guest's nearest atoms' distances, Å": {"N": [2.29, 2.39, 2.4, 2.71, 2.81, 2.89], "Mo": [2.31, 2.39, 2.5, 2.52]}, "guest's Bader charge, e": -0.27, "guest's Bader volume, Å³": 14.6, "quanta of the guest's vibrations across the path, meV": [32, 40], "relaxation volume, Å³": 28.8, "strain energy of the fixed cell, eV": 0.99, "atoms around the guest (x y z from it, Å)": "N -1.75 0.78 1.26; Mo 1.18 -1.86 0.67; N -1.34 -0.92 -1.75; Mo 0.48 2.34 -0.01; N 2.07 0.84 -0.86; Mo -2.33 -0.88 0.16; Mo 0.42 0.81 -2.35; N -0.92 -2.30 1.10; N -1.10 2.12 -1.47; N 1.74 -0.71 2.19; Mo 0.36 0.75 2.88; Mo 0.38 -2.27 -2.21; N 2.17 -2.17 -0.93; N 1.67 2.12 1.80; Mo 3.28 -0.56 0.13; Mo -2.47 2.28 0.19"}, "path": {"about": "These hops can be repeated without end, with any steps between forms that differ by under 0.35 Å, which are taken to have no barrier and aren't listed. Energies here are r²SCAN's with the quicker settings, which can be 0.1 eV or more off, over form A, which is the lowest. A form with no energy wasn't fully relaxed in DFT, and its shape may be a learned potential's.", "forms": {"A": {"energy, eV": 0.0, "form": "The guest is on a site of N, 0.02 Å from its centre. Site with no atom of its own within 0.7 Å: N (3.4 Å from the guest). An atom of N (2.7 Å from the guest) lies off the sites, or shares one. An atom of N (3.9 Å from the guest) lies off the sites, or shares one.", "guest's nearest atoms' distances, Å": {"Mo": [2.41, 2.43, 2.43, 2.46, 2.47, 2.49], "N": [2.72, 2.85, 2.88, 2.91, 2.95, 2.95, 2.99, 3.11]}}, "B": {"energy, eV": null, "form": "The guest is on a site of N, 0.09 Å from its centre. Site with no atom of its own within 0.7 Å: N (2.8 Å from the guest). An atom of N (2.8 Å from the guest) lies off the sites, or shares one. An atom of N (2.8 Å from the guest) lies off the sites, or shares one.", "guest's nearest atoms' distances, Å": {"Mo": [2.4, 2.41, 2.43, 2.44, 2.44, 2.44], "N": [2.76, 2.77, 2.87, 2.9, 2.93, 2.95, 2.96, 3.12]}}, "C": {"energy, eV": null, "form": "The guest is on a site of N, 0.14 Å from its centre. Site with no atom of its own within 0.7 Å: N (2.8 Å from the guest). An atom of N (2.8 Å from the guest) lies off the sites, or shares one. An atom of N (2.8 Å from the guest) lies off the sites, or shares one.", "guest's nearest atoms' distances, Å": {"Mo": [2.36, 2.39, 2.4, 2.4, 2.44, 2.44], "N": [2.79, 2.84, 2.86, 2.89, 2.94, 2.96, 2.99, 3.05, 3.06]}}, "D": {"energy, eV": null, "form": "The guest is on a site of N, 0.04 Å from its centre. Site with no atom of its own within 0.7 Å: N (2.9 Å from the guest). An atom of N (2.7 Å from the guest) lies off the sites, or shares one. An atom of N (3.4 Å from the guest) lies off the sites, or shares one.", "guest's nearest atoms' distances, Å": {"Mo": [2.38, 2.4, 2.41, 2.43, 2.43, 2.44], "N": [2.72, 2.87, 2.91, 2.92, 2.93, 2.95]}}, "E": {"energy, eV": 0.16, "form": "The guest is on a site of N, 0.13 Å from its centre. Site with no atom of its own within 0.7 Å: N (2.8 Å from the guest). An atom of N (2.8 Å from the guest) lies off the sites, or shares one. An atom of N (2.9 Å from the guest) lies off the sites, or shares one.", "guest's nearest atoms' distances, Å": {"Mo": [2.39, 2.42, 2.43, 2.44, 2.46, 2.48], "N": [2.79, 2.84, 2.91, 2.91, 2.93, 2.96, 2.96, 3.07, 3.11]}}, "F": {"energy, eV": 0.95, "form": "The guest is on a site of N, 0.1 Å from its centre. Site with no atom of its own within 0.7 Å: N (3.2 Å from the guest). An atom of N (2.7 Å from the guest) lies off the sites, or shares one. An atom of N (3.7 Å from the guest) lies off the sites, or shares one.", "guest's nearest atoms' distances, Å": {"Mo": [2.37, 2.39, 2.39, 2.4, 2.44, 2.44], "N": [2.65, 2.88, 2.88, 2.91, 2.91, 2.97, 2.97, 3.06, 3.06]}}, "G": {"energy, eV": null, "form": "The guest is on a site of N, 0.04 Å from its centre. Site with no atom of its own within 0.7 Å: N (3.3 Å from the guest). An atom of N (2.7 Å from the guest) lies off the sites, or shares one. An atom of N (3.9 Å from the guest) lies off the sites, or shares one.", "guest's nearest atoms' distances, Å": {"Mo": [2.37, 2.39, 2.39, 2.41, 2.43, 2.43], "N": [2.72, 2.89, 2.89, 2.91, 2.91, 2.97, 2.97]}}, "H": {"energy, eV": null, "form": "The guest is on a site of N, 0.1 Å from its centre. Site with no atom of its own within 0.7 Å: N (3.2 Å from the guest). An atom of N (2.9 Å from the guest) lies off the sites, or shares one. An atom of N (3.5 Å from the guest) lies off the sites, or shares one.", "guest's nearest atoms' distances, Å": {"Mo": [2.39, 2.39, 2.42, 2.43, 2.44, 2.46], "N": [2.85, 2.88, 2.9, 2.92, 2.93, 2.94, 2.94]}}, "I": {"energy, eV": 2.11, "form": "The guest is on a site of N, 0.13 Å from its centre. Site with no atom of its own within 0.7 Å: N (3.2 Å from the guest). An atom of N (2.8 Å from the guest) lies off the sites, or shares one. An atom of N (3.4 Å from the guest) lies off the sites, or shares one.", "guest's nearest atoms' distances, Å": {"Mo": [2.39, 2.4, 2.42, 2.43, 2.45, 2.48], "N": [2.81, 2.86, 2.88, 2.89, 2.92, 2.94, 2.94, 3.09]}}, "J": {"energy, eV": 3.84, "form": "The guest is on a site of N, 0.31 Å from its centre. An atom of N (2.4 Å from the guest) lies off the sites, or shares one.", "guest's nearest atoms' distances, Å": {"Mo": [2.35, 2.36, 2.39, 2.52, 2.54, 2.59], "N": [2.39, 2.81, 2.85, 2.88, 2.91, 2.94, 3.02]}}, "K": {"energy, eV": 3.28, "form": "The guest lies 0.87 Å from the nearest site, which is one of N. Site with no atom of its own within 0.7 Å: N (0.9 Å from the guest). An atom of N (1.8 Å from the guest) lies off the sites, or shares one.", "guest's nearest atoms' distances, Å": {"N": [1.8], "Mo": [2.25, 2.25, 2.26]}}, "L": {"energy, eV": null, "form": "The guest is on a site of N, 0.63 Å from its centre. An atom of N (1.8 Å from the guest) lies off the sites, or shares one.", "guest's nearest atoms' distances, Å": {"N": [1.8], "Mo": [2.26, 2.26, 2.26]}}, "M": {"energy, eV": null, "form": "The guest lies 1.25 Å from the nearest site, which is one of N. Sites with no atom of their own within 0.7 Å: N (1.2 Å from the guest), Mo (1.3 Å from the guest). An atom of N (2.1 Å from the guest) lies off the sites, or shares one. An atom of Mo (2.2 Å from the guest) lies off the sites, or shares one.", "guest's nearest atoms' distances, Å": {"N": [2.07, 2.49, 2.56], "Mo": [2.25, 2.29, 2.32]}}, "N": {"energy, eV": null, "form": "The guest lies 0.94 Å from the nearest site, which is one of Mo. Site with no atom of its own within 0.7 Å: Mo (0.9 Å from the guest). An atom of Mo (2.3 Å from the guest) lies off the sites, or shares one.", "guest's nearest atoms' distances, Å": {"N": [2.22, 2.36, 2.42, 2.81], "Mo": [2.29, 2.36, 2.4]}}, "O": {"energy, eV": null, "form": "The guest lies 0.79 Å from the nearest site, which is one of Mo. Sites with no atom of their own within 0.7 Å: Mo (0.8 Å from the guest), N (1.4 Å from the guest). An atom of N (2.2 Å from the guest) lies off the sites, or shares one. An atom of Mo (2.3 Å from the guest) lies off the sites, or shares one.", "guest's nearest atoms' distances, Å": {"N": [2.23, 2.51, 2.54, 2.6, 2.81], "Mo": [2.34, 2.37, 2.47, 2.58]}}}, "hops": [{"from": "A", "to": "B", "top, eV": null, "note": "No saddle was shown to join these forms. The path is a learned potential's or a straight one, which DFT checked only by single points."}, {"from": "C", "to": "D", "top, eV": null, "note": "No saddle was shown to join these forms. The path is a learned potential's or a straight one, which DFT checked only by single points."}, {"from": "D", "to": "E", "top, eV": null, "note": "No saddle was shown to join these forms. The path is a learned potential's or a straight one, which DFT checked only by single points."}, {"from": "E", "to": "F", "in which": "an atom of N moves 2.24 Å", "top, eV": 3.95}, {"from": "G", "to": "H", "top, eV": null, "note": "No saddle was shown to join these forms. The path is a learned potential's or a straight one, which DFT checked only by single points."}, {"from": "I", "to": "J", "in which": "an atom of N moves 1.11 Å", "top, eV": 4.37}, {"from": "J", "to": "K", "in which": "an atom of N moves 1.18 Å", "top, eV": 4.47}, {"from": "L", "to": "M", "top, eV": null, "note": "No saddle was shown to join these forms. The path is a learned potential's or a straight one, which DFT checked only by single points."}, {"from": "M", "to": "N", "in which": "an atom of Mo moves 0.38 Å and the guest moves 0.37 Å", "top, eV": 4.59}, {"from": "N", "to": "O", "in which": "the guest moves 0.89 Å", "top, eV": 4.62}, {"from": "O", "to": "L", "in which": "an atom of Mo moves 1.46 Å", "top, eV": 4.72}, {"from": "K", "to": "J", "in which": "an atom of N moves 1.18 Å", "top, eV": 4.47}, {"from": "J", "to": "I", "in which": "an atom of N moves 1.11 Å", "top, eV": 4.37}, {"from": "H", "to": "G", "top, eV": null, "note": "No saddle was shown to join these forms. The path is a learned potential's or a straight one, which DFT checked only by single points."}, {"from": "F", "to": "E", "in which": "an atom of N moves 2.24 Å", "top, eV": 3.95}, {"from": "E", "to": "D", "top, eV": null, "note": "No saddle was shown to join these forms. The path is a learned potential's or a straight one, which DFT checked only by single points."}, {"from": "D", "to": "C", "top, eV": null, "note": "No saddle was shown to join these forms. The path is a learned potential's or a straight one, which DFT checked only by single points."}, {"from": "B", "to": "A", "top, eV": null, "note": "No saddle was shown to join these forms. The path is a learned potential's or a straight one, which DFT checked only by single points."}]}, "notes_on_the_results": {"doubts": ["The fixed cell holds 0.67 eV of strain with the lowest interstitial, and in a larger one its energy would probably be lower by half of that or more.", "The fixed cell holds 0.97 eV of strain with the highest saddle, and in a larger one its energy would probably be lower by half of that or more.", "The fixed cell holds 0.99 eV of strain with the highest saddle of a further direction, and in a larger one its energy would probably be lower by half of that or more.", "The barrier of a further direction rests on a hop that DFT checked only by single points, as no descent from a saddle confirmed it. Without that hop the quicker settings give 5.52 eV, in place of 4.84.", "The barrier rests on a hop that DFT checked only by single points, as no descent from a saddle confirmed it. Without that hop the quicker settings give 4.84 eV, in place of 4.72.", "So high a barrier has many rival paths, and may be too high."]}, "run_times": ["a perfect crystal, relaxed in r²SCAN in VASP, 3 runs (1 to 8 atoms): 80 to 1,858 s each on 32 vCPUs (AMD EPYC).", "a perfect crystal, relaxed in PBEsol in VASP, 2 runs (1 to 8 atoms): 40 to 996 s each on 32 vCPUs (AMD EPYC).", "a perfect crystal, relaxed in RPBE in VASP, 2 runs (1 to 8 atoms): 49 to 1,323 s each on 32 vCPUs (AMD EPYC).", "a perfect crystal, relaxed in r²SCAN+rVV10 in VASP, 2 runs (1 to 8 atoms): 50 to 1,572 s each on 32 vCPUs (AMD EPYC).", "a reference gas, relaxed in r²SCAN in VASP, with its vibrations, 4 runs (2 atoms): 171 to 351 s each on 16 vCPUs (AMD EPYC).", "a reference gas, relaxed in PBEsol in VASP, with its vibrations, 4 runs (2 atoms): 78 to 195 s each on 16 vCPUs (AMD EPYC).", "a reference gas, relaxed in RPBE in VASP, with its vibrations, 4 runs (2 atoms): 80 to 185 s each on 16 vCPUs (AMD EPYC).", "a reference gas, relaxed in r²SCAN+rVV10 in VASP, with its vibrations, 4 runs (2 atoms): 389 to 1,448 s each on 16 vCPUs (AMD EPYC).", "single points in r²SCAN and r²SCAN+rVV10 in VASP, with Bader charges by critic2, and r²SCAN's levels on the fine mesh, 9 runs (96 to 97 atoms): 3,830 to 13,466 s each on 32 vCPUs (AMD EPYC, Intel Xeon).", "a PBEsol single point in VASP, on the coarse mesh, 9 runs (96 to 97 atoms): 443 to 999 s each on 16 vCPUs (AMD EPYC, Intel Xeon).", "a RPBE single point in VASP, on the coarse mesh, 9 runs (96 to 97 atoms): 521 to 780 s each on 16 vCPUs (AMD EPYC, Intel Xeon).", "a search for forms and paths with the learned potential PET-OMat-S 1.0, which only proposes structures (97 atoms): 2,464 s on 8 vCPUs (AMD EPYC).", "a search for forms and paths with the learned potential PET-MAD-S 1.6, which only proposes structures (97 atoms): 3,177 s on 8 vCPUs (AMD EPYC).", "the choice of the next runs, with any further paths from the learned potential PET-OMat-S 1.0, 28 runs: 3 to 434 s each on 4 vCPUs (AMD EPYC, Intel Xeon).", "a r²SCAN single point in VASP, to screen a proposed structure, 140 runs (97 atoms): 392 to 2,492 s each on 16 vCPUs (AMD EPYC, Intel Xeon).", "a r²SCAN relaxation in VASP, with the guest's force constants, 12 runs (97 atoms): 1,155 to 6,546 s each on 32 vCPUs (AMD EPYC, Intel Xeon).", "a r²SCAN search for a saddle in VASP, with the guest's force constants and a descent to its ends, 17 runs (97 atoms): 2,111 to 8,498 s each on 32 vCPUs (AMD EPYC, Intel Xeon).", "a r²SCAN search for a saddle in VASP, from an elastic band, with the guest's force constants and a descent to its ends, 4 runs (97 atoms): 5,215 to 8,580 s each on 32 vCPUs (AMD EPYC, Intel Xeon).", "PBEsol single points in VASP, with and without spin, 2 runs (97 atoms): 1,146 to 1,454 s each on 16 vCPUs (AMD EPYC, Intel Xeon)."]}